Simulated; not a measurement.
{"formula": "K6EuBr8", "space_group": "Fm-3m", "property": "Bader charges", "method": {"name": "r²SCAN+rVV10, with Bader's analysis of the density", "program": "our DFT code", "known_error": "In our tests on over 100 crystals, our DFT code's and VASP's mean charges of an element differed by 0.01 e in the median, and by about 0.3 e at most, in perchlorates, where our DFT code's match a calculation with all the electrons."}, "notes": ["A Bader charge is not an oxidation state: in a salt it's usually smaller, and in an alloy it also counts how the atoms share the space.", "Our own script averages the atoms' charges, and gives any maximum of the density on a bond between two like atoms of a non-metal or metalloid to those atoms.", "The remaining notes are on the crystal's structure and ground state.", "r²SCAN can make the volume of a compound of divalent Eu 5% too small.", "r²SCAN puts europium's filled 4f states too high, so the real gap may be much wider than r²SCAN's.", "r²SCAN+rVV10 can choose the wrong magnetic order, or give one to a crystal that really has none."], "caution": "The crystal's structure or ground state is in some doubt; see the notes after the results.", "values": {"mean_charges_e": {"K": 0.84, "Eu": 1.52, "Br": -0.82}, "mean_basin_volumes_Å3": {"K": 22.1, "Eu": 21.1, "Br": 46.0}}, "structure": {"cell": {"a": 13.056}, "sites": [["K", "24d", 0, 0.25, 0.25], ["Eu", "4a", 0, 0, 0], ["Br", "8c", 0.25, 0.25, 0.25], ["Br", "24e", 0.2312, 0, 0]], "relaxed_in": "r²SCAN+rVV10", "starting_structure": "a guess, made by putting other elements into another crystal's structure, and relaxing or resizing it with learned potentials"}, "ground_state": {"method": "r²SCAN+rVV10", "program": "our DFT code", "energy_above_hull_meV_per_atom": 18, "magnetic_order": "ferromagnetic", "kind_of_order_is_decided_in_this_method": false}, "notes_on_the_results": {"notes": ["The basins leave out 6% of the cell, where the density is under 0.001 electrons per bohr³.", "The remaining notes are on the crystal's structure and ground state.", "The magnetic order is undecided, since the lowest states are too close to rank with confidence. The spins lie 9.2 Å or more apart and hardly couple, so they would be paramagnetic at all but the lowest temperatures."]}, "run_times": {"this_property": ["Our DFT code, r²SCAN+rVV10 single point with Bader charges (15 atoms, 4×4×4 k-mesh, spin-polarised): 2.0 min on 4 vCPUs (Intel Xeon)."]}}